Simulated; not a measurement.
{"formula": "LuInI6", "space_group": "C2", "property": "effective masses", "method": {"name": "r²SCAN+rVV10 without spin–orbit coupling or phonons, as the bare bands' conductivity masses, averaged over each edge's carriers at 300 K", "program": "The DFT code and BoltzTraP2 26.3.1", "known_error": "In our tests against HSE06 with spin–orbit coupling, r²SCAN's mean masses were 8% off for the electrons of 12 semiconductors and 13% off for the holes of nine, which were mostly too light."}, "notes": ["The layers lie in the ab plane.", "A carrier's mass is the harmonic mean over directions.", "The distance to the next band is the least at one k-point, among the states within 0.1 eV of the edge.", "Spin–orbit coupling on its heavy atoms can change the masses markedly.", "Coordinates of k are in the reciprocal axes of the conventional cell.", "The remaining notes are on the crystal's structure and ground state.", "The gap of a halide in r²SCAN+rVV10 is typically 25 to 35% too narrow, by our tests.", "With spin–orbit coupling a gap in r²SCAN+rVV10 is usually too narrow, so it needn't be nearer the real one than the gap without."], "structure": {"cell": {"a": 7.319, "b": 12.677, "c": 7.326, "beta": 109.08}, "sites": [["Lu", "2a", 0, 0, 0], ["In", "2a", 0, 0.333, 0], ["I", "4c", 0.2364, 0.1682, 0.2499], ["I", "4c", 0.245, 0.3368, 0.7545], ["I", "4c", 0.2495, 0.4938, 0.2471]], "relaxed_in": "r²SCAN+rVV10", "starting_structure": "a guess, made by putting other elements into another crystal's structure, and relaxing or resizing it with learned potentials"}, "values": {"electron_mass_mₑ": 1.5, "electron_masses_by_direction_mₑ": {"at 8° from the normal to the bc plane": 1.0, "along b": 1.8, "at 8° from c": 2.3}, "electron_mass_within_layers_mₑ": 1.4, "electron_density_of_states_mass_mₑ": 2.3, "effective_density_of_conduction_states_at_300_K_per_cm3": 9e+19, "conduction_bottom_at": "near k = (0.65, 0.02, −0.55)", "distance_to_the_next_conduction_band_eV": 1.85, "hole_mass_mₑ": 1.4, "hole_masses_by_direction_mₑ": {"at 3° from [101]": 0.68, "at 3° from [10−1]": 2.3, "along b": 3.5}, "hole_mass_within_layers_mₑ": 1.9, "hole_density_of_states_mass_mₑ": 1.7, "effective_density_of_valence_states_at_300_K_per_cm3": 5.6e+19, "valence_top_at": "zone-boundary point k = (0, 1, 0)", "distance_to_the_next_valence_band_eV": 0.02}, "ground_state": {"method": "r²SCAN+rVV10", "program": "dft", "energy_above_hull_meV_per_atom": 12, "magnetic_order": "none"}, "run_times": {"this_property": ["r²SCAN+rVV10 single point with band energies, 5 runs (8 atoms, 30 k-points): from 13 s (bands at 60 k-points) to 92 s (bands at 320 k-points) on 16 vCPUs (Intel Xeon), summing to 4.2 min.", "r²SCAN+rVV10 single point with band energies (8 atoms, 30 k-points, bands at 1 k-point): 16 s on 4 vCPUs (Intel Xeon).", "BoltzTraP2, band interpolation and Boltzmann transport (8 atoms, 6 bands, 564 irreducible k-points): 7 s on 4 vCPUs (AMD EPYC).", "Together these used 69 vCPU-minutes."]}}